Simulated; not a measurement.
{"series": "The slip by 1/2[1 -1 1] on (1 1 0) in C11b crystals", "what_changes": "the crystal", "about": "These values are gathered from the members' own records, and the series may have further members that aren't given here. A pair of members is compared in the methods that have both. The methods disagree on it if two put it in opposite orders, each by more than any stated margin, and it's otherwise too close to tell if one is within that margin. Signs are counted likewise. A percentage is null where the mean size is within the margin. Agreement between methods doesn't show that they're right.", "quantities": [{"quantity": "the highest energy on the straight path, in mJ/m²", "methods_and_checks": ["r²SCAN relaxed a member in the DFT code, with plane waves and PAW, and any other functional is a single point on that structure, scaled to its own volume but for HSE06 and TASK. The energy of slip hasn't been checked against measurements."], "members": [{"member": "MoSi2", "r2SCAN": 2538.0, "PBEsol": 2384.0, "RPBE": 2209.0, "LDA": 2416.0}, {"member": "WSi2", "r2SCAN": 2585.0, "PBEsol": 2388.0, "RPBE": 2203.0, "LDA": 2430.0}], "agreement": {"margin": 5.0, "all methods": {"on_each_member's_sign": {"agree": 2, "disagree": 0}, "on_each_pair's_order": {"agree": 0, "disagree": 1}}, "PBEsol against r2SCAN": {"on_each_member's_sign": {"agree": 2, "disagree": 0}, "on_each_pair's_order": {"agree": 0, "disagree": 0, "too_close_to_tell": 1}, "mean_difference": -176.0, "mean_absolute_difference_as_percent_of_the_mean_size": 6.9, "mean_absolute_difference_in_changes_between_members_as_percent_of_their_mean_size": 91.5}, "RPBE against r2SCAN": {"on_each_member's_sign": {"agree": 2, "disagree": 0}, "on_each_pair's_order": {"agree": 0, "disagree": 1}, "mean_difference": -356.0, "mean_absolute_difference_as_percent_of_the_mean_size": 13.9, "mean_absolute_difference_in_changes_between_members_as_percent_of_their_mean_size": 112.8}, "LDA against r2SCAN": {"on_each_member's_sign": {"agree": 2, "disagree": 0}, "on_each_pair's_order": {"agree": 1, "disagree": 0}, "mean_difference": -138.0, "mean_absolute_difference_as_percent_of_the_mean_size": 5.4, "mean_absolute_difference_in_changes_between_members_as_percent_of_their_mean_size": 70.2}}}, {"quantity": "the highest energy on the path that relaxes sideways, in mJ/m²", "methods_and_checks": ["r²SCAN relaxed a member in the DFT code, with plane waves and PAW, and any other functional is a single point on that structure, scaled to its own volume but for HSE06 and TASK. The energy of slip hasn't been checked against measurements."], "members": [{"member": "MoSi2", "r2SCAN": 2238.0, "PBEsol": 2074.0, "RPBE": 1947.0, "LDA": 2118.0}, {"member": "WSi2", "r2SCAN": 2242.0, "PBEsol": 2042.0, "RPBE": 1907.0, "LDA": 2093.0}], "agreement": {"margin": 5.0, "all methods": {"on_each_member's_sign": {"agree": 2, "disagree": 0}, "on_each_pair's_order": {"agree": 0, "disagree": 0, "too_close_to_tell": 1}}, "PBEsol against r2SCAN": {"on_each_member's_sign": {"agree": 2, "disagree": 0}, "on_each_pair's_order": {"agree": 0, "disagree": 0, "too_close_to_tell": 1}, "mean_difference": -182.0, "mean_absolute_difference_as_percent_of_the_mean_size": 8.1, "mean_absolute_difference_in_changes_between_members_as_percent_of_their_mean_size": null}, "RPBE against r2SCAN": {"on_each_member's_sign": {"agree": 2, "disagree": 0}, "on_each_pair's_order": {"agree": 0, "disagree": 0, "too_close_to_tell": 1}, "mean_difference": -313.0, "mean_absolute_difference_as_percent_of_the_mean_size": 14.0, "mean_absolute_difference_in_changes_between_members_as_percent_of_their_mean_size": null}, "LDA against r2SCAN": {"on_each_member's_sign": {"agree": 2, "disagree": 0}, "on_each_pair's_order": {"agree": 0, "disagree": 0, "too_close_to_tell": 1}, "mean_difference": -134.0, "mean_absolute_difference_as_percent_of_the_mean_size": 6.0, "mean_absolute_difference_in_changes_between_members_as_percent_of_their_mean_size": null}}}]}